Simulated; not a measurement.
{"material": "R-3m YOF(0001) on R-3m SnSb₂Te₄(0001)", "family": "junctions of semiconductors and insulators", "design": {"substrate": "SnSb2Te4", "film": "YOF", "fit": 1}, "method": "One abrupt interface between two stoichiometric slabs in vacuum, at 0 K, with the film strained to the substrate. Indices are on the axes of each space group's standard setting. Each crystal was relaxed beforehand in r²SCAN+rVV10 in VASP. The learned potential PET-MAD ranked its faces and endings, and with D3 chose the arrangement, and but for magnetic metals and some other magnets set the film's thinning and inner displacements and each slab's far face, which DFT holds as they are. r²SCAN+rVV10 in our DFT code (PAW, 480 eV, dipole correction) relaxed up to 6 Å on each side of the interface, and the same atoms of each slab alone, for up to three pairs of endings. The values are those of the pair with the highest work of separation less the cost of its two cuts, which is the potential's less what the bare slabs gain in DFT. Band edges are those of the unstrained bulk crystals in HSE06, plus any spin–orbit shift from r²SCAN in VASP, lined up by the atoms' potentials in each slab's middle, and followed to the interface along any field there.", "check_against_measurements": {"summary": "The valence offsets were compared with published measurements on 103 pairs, whatever face was measured, and the conduction offsets on 40, many of them derived from measured gaps. They were 0.91 and 0.93 eV off (root mean square). Half of the valence offsets were within 0.38 eV, but 19 missed by over 1 eV, and the worst by 3.9 eV. Sorted afterwards, those with a face that is said to be made neutral by a partly filled plane, or with a warning of a field, did no better than predicting no change, and those with a gap of over 6 eV were about 1.2 eV off. The work and the dipole are unchecked. About a fifth of the library was added after this comparison: most of its magnets, ordered alloys and semimetals, every crystal of over 24 atoms, and those with Pr, Nd or a noble gas.", "properties": {"valence offset": {"bar": "missed, with a mean error in a change of 0.92 eV, against a bar of 0.35 and 1.76 for predicting no change", "least_change_taken_as_resolved": "0.95 eV"}, "conduction offset": {"bar": "missed, with a mean error in a change of 0.70 eV, against a bar of 0.35 and 1.42 for predicting no change", "least_change_taken_as_resolved": "0.95 eV"}}}, "known_limit": "Our DFT code often warns that a k-mesh, which is shifted off Γ, lacks the crystal's symmetry. For 107 bulk crystals with that warning, the HSE06 gaps were within 0.1 eV of VASP's. Its effect on the slabs is untested.", "warnings": ["Spin–orbit coupling may close or invert SnSb₂Te₄'s gap, which these edges don't allow for, so they may be out by a few tenths of an eV.", "Nothing tests how far the two crystals would react in time, or whether this interface could be grown. Other faces, endings or oxygen contents can give very different values."], "substrate": {"formula": "SnSb2Te4", "space_group": "R-3m", "lattice_lengths_A": [4.333, 4.333, 42.31], "face": "(0001)", "cells_in_the_ending": 1, "outer_planes_before_relaxing": "Te, Sb at 1.7 Å", "on_the_relaxed_bare_face": "each element's outermost atom lies at a depth of 0.0 Å for Te, 1.7 Å for Sb and 5.5 Å for Sn", "hse06_gap_eV": 0.22, "r2scan_rvv10_gap_without_spin_orbit_coupling_eV": 0.43, "spin_orbit_coupling_included": true, "bare_ionisation_energy_eV": 4.77, "bare_electron_affinity_eV": 4.56}, "film": {"formula": "YOF", "space_group": "R-3m", "lattice_lengths_A": [3.786, 3.786, 18.832], "face": "(0001)", "cells_in_the_ending": 1, "outer_planes_before_relaxing": "F, Y at 1.0 Å, O at 1.6 Å", "on_the_relaxed_bare_face": "each element's outermost atom lies at a depth of 0.0 Å for F, 1.1 Å for Y and 1.7 Å for O", "note": "The lattice lengths are the unstrained crystal's, and the bare levels the strained film's.", "hse06_gap_eV": 6.66, "r2scan_rvv10_gap_without_spin_orbit_coupling_eV": 5.47, "spin_orbit_coupling_included": true, "bare_ionisation_energy_eV": 7.53, "bare_electron_affinity_eV": 0.87}, "fit": "4 cells of YOF(0001) on 3 of SnSb₂Te₄(0001), with [11-20] along [10-10], in 48.8 Å² and 114 atoms; the film is strained by −0.9% and −0.9% in the plane and +1.0% along its normal", "values": {"valence_offset_eV": -2.74, "conduction_offset_eV": 3.7, "work_of_separation_J_per_m2": 0.23, "shortest_distance_across_A": 3.18, "interface_dipole_eV": 0.02, "alignment": "straddling (type I), with the lower conduction edge in SnSb₂Te₄ and the higher valence edge in SnSb₂Te₄"}, "standard_errors": {}, "definitions": {"valence_offset_eV": "The film's valence edge less the substrate's.", "conduction_offset_eV": "The film's conduction edge less the substrate's.", "work_of_separation_J_per_m2": "The energy to part the interface into two relaxed slabs, with the film still strained.", "shortest_distance_across_A": "The shortest distance between an atom of the substrate and one of the film.", "interface_dipole_eV": "How far joining raises the film's levels against the substrate's, from where a common vacuum level puts them."}, "search": ["the learned potential PET-MAD, with D3's dispersion, relaxed 32 placings, and has a work of separation of 0.26 J/m² for this one", "SnSb₂Te₄ ends, before relaxing and in one cell of its face, in Te, Sb at 1.7 Å", "YOF ends, before relaxing and in one cell of its face, in F, Y at 1.0 Å, O at 1.6 Å"], "other_endings": [], "bonding": "shortest distance across 3.18 Å (F–Te, the film's atom first); contacts within 1.17 times their covalent radii and 0.7 Å of both atoms' shortest: none", "structure": {"cell_A": [[0.0, 7.505, 0.0], [-6.499, -3.752, 0.0], [0.0, 0.0, 60.48]], "symbols": "Te Sb Te Sn Te Sb Te Te Sb Te Sn Te Sb Te Te Sb Te Sn Te Sb Te Te Sb Te Sn Te Sb Te Te Sb Te Sn Te Sb Te Te Sb Te Sn Te Sb Te F Y O O Y F F Y O O Y F F Y O O Y F F Y O O Y F F Y O O Y F F Y O O Y F F Y O O Y F F Y O O Y F F Y O O Y F F Y O O Y F F Y O O Y F F Y O O Y F", "substrate_atoms": 42, "positions_from_the_learned_potential_A": [[-2.16, 1.25, 7.34], [-4.33, 0.01, 9.0], [-4.33, 2.5, 10.99], [-2.17, 1.25, 12.86], [-4.33, 0.0, 14.74], [-4.33, 2.5, 16.72], [-2.17, 1.25, 18.37], [-4.33, 0.0, 21.45], [-4.33, 2.5, 23.11], [-2.17, 1.25, 25.08], [-4.33, -0.0, 26.96], [-4.34, 2.48, 28.82], [-2.17, 1.25, 30.82], [-2.22, 3.75, 32.47], [-4.33, -2.5, 7.34], [-6.5, -3.75, 9.0], [-0.0, 2.5, 10.99], [-4.33, 5.0, 12.86], [-6.5, 3.75, 14.74], [-0.0, 2.5, 16.72], [-4.33, 5.0, 18.37], [-6.5, 3.75, 21.45], [-6.5, -1.25, 23.11], [-4.33, 5.0, 25.08], [0.0, 0.0, 26.96], [-0.02, 2.52, 28.83], [-4.34, -2.51, 30.81], [-4.34, -0.04, 32.46], [-6.5, 1.25, 7.34], [-2.16, 3.76, 9.0], [-2.17, -1.25, 10.99], [-6.5, 1.25, 12.86], [-2.17, 3.75, 14.74], [-2.17, 6.25, 16.72], [-0.0, 5.0, 18.37], [-2.17, 3.75, 21.45], [-2.17, 6.25, 23.11], [-0.0, 5.0, 25.08], [-2.17, 3.75, 26.96], [-2.14, 6.26, 28.82], [-6.5, 1.24, 30.81], [-6.47, -3.71, 32.46], [-2.92, 3.09, 53.14], [-4.01, 4.96, 52.06], [-5.09, 3.09, 51.48], [-4.01, 4.96, 49.79], [-5.09, -0.66, 49.22], [-2.92, 3.09, 48.14], [-1.84, 4.96, 46.79], [-2.92, 3.09, 45.73], [-4.01, 4.96, 45.16], [-2.92, 3.09, 43.44], [-4.01, 4.96, 42.87], [-5.09, 3.09, 41.8], [-4.01, 4.96, 40.41], [-5.09, -0.67, 39.37], [-2.93, 3.08, 38.78], [-1.84, 4.95, 37.09], [-2.92, 3.09, 36.51], [-4.01, 4.97, 35.41], [-2.92, -0.66, 53.14], [-4.01, 1.21, 52.06], [-5.09, -0.66, 51.48], [-4.01, 1.21, 49.79], [-5.09, 3.09, 49.22], [-2.92, -0.66, 48.14], [-1.84, 1.21, 46.79], [-2.92, -0.66, 45.73], [-4.01, 1.21, 45.16], [-2.92, -0.67, 43.44], [-4.01, 1.21, 42.87], [-5.09, -0.66, 41.8], [-4.01, 1.21, 40.41], [-5.09, 3.09, 39.36], [-2.92, -0.67, 38.78], [-1.84, 1.21, 37.08], [-2.92, -0.67, 36.53], [-4.01, 1.23, 35.43], [-6.17, 1.22, 53.14], [-0.76, 6.84, 52.06], [-1.84, 4.96, 51.48], [-0.76, 6.84, 49.79], [-1.84, 1.21, 49.22], [-6.17, 1.21, 48.14], [-5.09, 3.09, 46.79], [-6.17, 1.21, 45.73], [-0.76, 6.84, 45.16], [-6.17, 1.21, 43.44], [-0.76, 6.84, 42.87], [-1.84, 4.96, 41.8], [-0.76, 6.84, 40.41], [-1.84, 1.21, 39.36], [-6.17, 1.21, 38.78], [-5.09, 3.09, 37.09], [-6.17, 1.21, 36.53], [-0.78, 6.81, 35.44], [-6.17, -2.54, 53.14], [-0.76, 3.09, 52.06], [-1.84, 1.21, 51.48], [-0.76, 3.09, 49.79], [-1.84, 4.96, 49.22], [-6.17, -2.54, 48.14], [-5.09, -0.67, 46.79], [-6.17, -2.54, 45.73], [-0.76, 3.09, 45.16], [-6.17, -2.54, 43.44], [-0.76, 3.09, 42.87], [-1.84, 1.21, 41.8], [-0.76, 3.09, 40.41], [-1.84, 4.96, 39.36], [-6.17, -2.54, 38.78], [-5.09, -0.67, 37.09], [-6.17, -2.54, 36.52], [-0.73, 3.09, 35.41]], "relaxed_positions_A": [[-2.16, 1.25, 7.34], [-4.33, 0.01, 9.0], [-4.33, 2.5, 10.99], [-2.17, 1.25, 12.86], [-4.33, 0.0, 14.74], [-4.33, 2.5, 16.72], [-2.17, 1.25, 18.37], [-4.33, 0.0, 21.45], [-4.33, 2.5, 23.11], [-2.17, 1.25, 25.08], [-4.33, 0.0, 26.96], [-4.34, 2.48, 28.85], [-2.17, 1.26, 30.84], [-2.2, 3.76, 32.49], [-4.33, -2.5, 7.34], [-6.5, -3.75, 9.0], [-0.0, 2.5, 10.99], [-4.33, 5.0, 12.86], [-6.5, 3.75, 14.74], [0.0, 2.5, 16.72], [-4.33, 5.0, 18.37], [-6.5, 3.75, 21.45], [-6.5, -1.25, 23.11], [-4.33, 5.0, 25.08], [0.0, 0.0, 26.96], [-0.01, 2.52, 28.86], [-4.33, -2.5, 30.84], [-4.33, -0.04, 32.48], [-6.5, 1.25, 7.34], [-2.16, 3.76, 9.0], [-2.17, -1.25, 10.99], [-6.5, 1.25, 12.86], [-2.17, 3.75, 14.74], [-2.17, 6.25, 16.72], [0.0, 5.0, 18.37], [-2.17, 3.75, 21.45], [-2.17, 6.25, 23.11], [0.0, 5.0, 25.08], [-2.17, 3.75, 26.96], [-2.15, 6.26, 28.85], [-6.5, 1.25, 30.82], [-6.46, -3.72, 32.47], [-2.93, 3.09, 53.11], [-4.01, 4.96, 52.03], [-5.09, 3.09, 51.44], [-4.01, 4.96, 49.76], [-5.1, -0.67, 49.18], [-2.93, 3.09, 48.11], [-1.84, 4.96, 46.75], [-2.93, 3.09, 45.69], [-4.01, 4.96, 45.12], [-2.93, 3.09, 43.4], [-4.01, 4.96, 42.83], [-5.09, 3.09, 41.77], [-4.01, 4.96, 40.41], [-5.09, -0.67, 39.35], [-2.93, 3.08, 38.77], [-1.85, 4.95, 37.09], [-2.93, 3.09, 36.5], [-4.02, 4.97, 35.43], [-2.93, -0.66, 53.11], [-4.01, 1.21, 52.03], [-5.09, -0.67, 51.44], [-4.01, 1.21, 49.76], [-5.1, 3.09, 49.18], [-2.93, -0.67, 48.11], [-1.84, 1.21, 46.75], [-2.93, -0.67, 45.69], [-4.01, 1.21, 45.12], [-2.93, -0.67, 43.4], [-4.01, 1.21, 42.83], [-5.09, -0.67, 41.77], [-4.01, 1.21, 40.41], [-5.09, 3.09, 39.34], [-2.93, -0.67, 38.77], [-1.84, 1.21, 37.08], [-2.93, -0.67, 36.51], [-4.01, 1.23, 35.45], [-6.18, 1.21, 53.11], [-0.76, 6.84, 52.03], [-1.84, 4.96, 51.44], [-0.76, 6.84, 49.76], [-1.85, 1.21, 49.18], [-6.18, 1.21, 48.11], [-5.09, 3.09, 46.75], [-6.18, 1.21, 45.69], [-0.76, 6.84, 45.12], [-6.18, 1.21, 43.4], [-0.76, 6.84, 42.83], [-1.84, 4.96, 41.77], [-0.76, 6.84, 40.41], [-1.84, 1.21, 39.34], [-6.18, 1.21, 38.77], [-5.1, 3.09, 37.08], [-6.18, 1.21, 36.52], [-0.78, 6.81, 35.46], [-6.18, -2.54, 53.11], [-0.76, 3.09, 52.03], [-1.84, 1.21, 51.44], [-0.76, 3.09, 49.76], [-1.85, 4.96, 49.18], [-6.18, -2.54, 48.11], [-5.09, -0.67, 46.75], [-6.18, -2.54, 45.69], [-0.76, 3.09, 45.12], [-6.18, -2.54, 43.4], [-0.76, 3.09, 42.83], [-1.84, 1.21, 41.77], [-0.76, 3.09, 40.41], [-1.85, 4.96, 39.35], [-6.18, -2.54, 38.77], [-5.09, -0.67, 37.09], [-6.17, -2.54, 36.5], [-0.73, 3.08, 35.44]], "largest_force_eV_per_A": 0.053}, "run_times": ["structure search with the learned potential PET-MAD and D3 (114 atoms): 219 s on 16 vCPUs (AMD EPYC).", "r²SCAN+rVV10 potentials and edges of a bulk crystal in our DFT code, 2 runs (6 to 7 atoms): 6 to 11 s each on 16 vCPUs (AMD EPYC).", "HSE06 band edges of a bulk crystal in our DFT code, 2 runs (6 to 7 atoms): 9 to 11 s each on 16 vCPUs (AMD EPYC).", "r²SCAN+rVV10 relaxation of a slab in our DFT code, 3 runs (42 to 114 atoms): 45 to 857 s each on 16 vCPUs (AMD EPYC).", "r²SCAN+rVV10 single point of a slab in our DFT code, 3 runs (42 to 114 atoms): 29 to 251 s each on 16 vCPUs (AMD EPYC)."]}